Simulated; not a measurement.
{"material": "Fm-3m LaSb(100) on Fm-3m PbF₂(110)", "family": "metals on semiconductors and insulators", "design": {"substrate": "PbF2", "film": "LaSb", "fit": 1}, "method": "One abrupt interface between two stoichiometric slabs in vacuum, at 0 K, with the film strained to the substrate. Indices are on the axes of each space group's standard setting. Each crystal was relaxed beforehand in r²SCAN+rVV10 in VASP. The learned potential PET-MAD ranked its faces and endings, and with D3 chose the arrangement, and but for magnetic metals and some other magnets set the film's thinning and inner displacements and each slab's far face, which DFT holds as they are. r²SCAN+rVV10 in our DFT code (PAW, 480 eV, dipole correction) relaxed up to 6 Å on each side of the interface, and the same atoms of each slab alone, for up to three pairs of endings. The values are those of the pair with the highest work of separation less the cost of its two cuts, which is the potential's less what the bare slabs gain in DFT. Band edges are those of the unstrained bulk crystals in HSE06, plus any spin–orbit shift, lined up by the atoms' potentials in each slab's middle, and followed to the interface along any field there. The spin–orbit shifts of PbF₂ are HSE06's own, on that build. They're how far the whole zone's edges move, against the mean potential, when the coupling is turned on.", "check_against_measurements": {"summary": "The barriers were compared with published measurements on 249 pairs, whatever face was measured and with a pair's two barriers related by its measured gap, and were 0.45 eV off for electrons and 0.53 for holes (root mean square), with the largest misses on wide gaps. Their differences between two substrates under one metal beat predicting none, though for electrons only narrowly without the gaps of over 5 eV, but those between two metals on one substrate didn't: they were 0.44 eV off against 0.38, though 70% of those measured at 0.2 eV or more had the right sign. The works were compared with those of 62 pairs, mostly from liquid drops on ceramics or glass and then raised by 28% (the median by which the solid metals' calculated surface energies exceed their liquids' measured surface tensions), and were 0.76 J/m² too high on average, most of all on nitrides, SiC and diamond, and their differences were worse than predicting none (1.04 against 0.54 J/m²). The dipole is unchecked. Where two metals' barriers were calculated to differ by 0.65 eV or more, the measured difference was typically a third of that, so a ranking of metals is the calculation's, and may not hold in real contacts. The 25 electron barriers that were calculated at 0.6 eV or less, with 1.5 eV or more for holes, were 0.5 eV too low on average. About a fifth of the library was added after this comparison: most of its magnets, ordered alloys and semimetals, every crystal of over 24 atoms, and those with Pr, Nd or a noble gas. Eleven electron barriers with those metals, seven of them Cr's, were then 0.77 eV off, or 0.43 without Cr on BN, which was 2.2 eV too low. Three more were stopped unfinished.", "properties": {"electron barrier": {"bar": "missed, with an error in a change of substrate of 0.63 eV, against a bar of 0.40 and 1.31 for predicting no change", "least_change_taken_as_resolved": "0.65 eV"}, "hole barrier": {"bar": "missed, with an error in a change of substrate of 0.80 eV, against a bar of 0.40 and 1.71 for predicting no change", "least_change_taken_as_resolved": "0.8 eV"}}, "failed": {"a barrier's change between two metals on one substrate": "an error of 0.44 eV, against a bar of 0.40 and 0.38 for predicting no change", "work of separation": "an error in a change of 1.04 J/m², against a bar of 0.45 and 0.54 for predicting no change"}}, "known_limit": "Against measurements of liquid metals on crystals with a gap, this method's works of separation did worse than predicting no change. They are those of ideal, clean faces, and can be many times the measured ones, above all on diamond, SiC and nitrides. Our DFT code often warns that a k-mesh, which is shifted off Γ, lacks the crystal's symmetry. For 107 bulk crystals with that warning, the HSE06 gaps were within 0.1 eV of VASP's. Its effect on the slabs is untested.", "warnings": ["Nothing tests how far the two crystals would react in time, or whether this interface could be grown. Other faces, endings or oxygen contents can give very different values."], "caution": "Some of these results are doubtful; see the notes after them.", "substrate": {"formula": "PbF2", "space_group": "Fm-3m", "lattice_lengths_A": [5.894, 5.894, 5.894], "face": "(110)", "cells_in_the_ending": 1, "outer_planes_before_relaxing": "PbF₂, PbF₂ at 2.1 Å", "on_the_relaxed_bare_face": "each element's outermost atom lies at a depth of 0.0 Å for Pb and 0.1 Å for F", "hse06_gap_eV": 5.32, "r2scan_rvv10_gap_without_spin_orbit_coupling_eV": 4.88, "spin_orbit_coupling_included": true, "bare_ionisation_energy_eV": 7.16, "bare_electron_affinity_eV": 1.84}, "film": {"formula": "LaSb", "space_group": "Fm-3m", "lattice_lengths_A": [6.539, 6.539, 6.539], "face": "(100)", "cells_in_the_ending": 1, "outer_planes_before_relaxing": "LaSb, LaSb at 3.3 Å", "on_the_relaxed_bare_face": "each element's outermost atom lies at a depth of 0.0 Å for Sb and 0.1 Å for La", "note": "The lattice lengths are the unstrained crystal's, and the bare levels the strained film's.", "bare_work_function_eV": 3.76}, "fit": "6 cells of LaSb(100) on 5 of PbF₂(110), with [01-3] along [1-11], in 122.8 Å² and 183 atoms; the film is strained by +0.8% and −5.0% in the plane and +0.6% along its normal", "values": {"electron_barrier_eV": 1.34, "hole_barrier_eV": 3.98, "work_of_separation_J_per_m2": 0.78, "shortest_distance_across_A": 2.31, "interface_dipole_eV": 0.58}, "standard_errors": {}, "definitions": {"electron_barrier_eV": "The substrate's conduction edge less the Fermi level.", "hole_barrier_eV": "The Fermi level less the substrate's valence edge.", "work_of_separation_J_per_m2": "The energy to part the interface into two relaxed slabs, with the film still strained.", "shortest_distance_across_A": "The shortest distance between an atom of the substrate and one of the film.", "interface_dipole_eV": "How far joining raises the film's levels against the substrate's, from where a common vacuum level puts them."}, "search": ["the learned potential PET-MAD, with D3's dispersion, relaxed 32 placings, and has a work of separation of 0.84 J/m² for this one", "PbF₂ ends, before relaxing and in one cell of its face, in PbF₂, PbF₂ at 2.1 Å", "LaSb ends, before relaxing and in one cell of its face, in LaSb, LaSb at 3.3 Å"], "other_endings": [], "bonding": "shortest distance across 2.31 Å (La–F, the film's atom first); contacts within 1.17 times their covalent radii and 0.7 Å of both atoms' shortest: La–F 4.9 per nm² at 2.31–2.37 Å, Sb–Pb 3.3 per nm² at 3.16–3.31 Å", "structure": {"cell_A": [[-8.335, 5.894, 0.0], [-4.168, -11.787, 0.0], [0.0, 0.0, 43.2]], "symbols": "Pb F F Pb F F Pb F F Pb F F Pb F F Pb F F Pb F F Pb F F Pb F F Pb F F Pb F F Pb F F Pb F F Pb F F Pb F F Pb F F Pb F F Pb F F Pb F F Pb F F Pb F F Pb F F Pb F F Pb F F Pb F F Pb F F Pb F F Pb F F Pb F F Pb F F Pb F F Pb F F Pb F F Pb F F Pb F F Pb F F Pb F F Pb F F Pb F F Pb F F Pb F F Pb F F Pb F F Pb F F Pb F F La Sb La Sb La Sb La Sb La Sb La Sb La Sb La Sb La Sb La Sb La Sb La Sb La Sb La Sb La Sb La Sb La Sb La Sb La Sb La Sb La Sb La Sb La Sb La Sb", "substrate_atoms": 135, "positions_from_the_learned_potential_A": [[-8.35, -5.9, 6.8], [-6.25, -4.51, 6.87], [-6.25, -1.4, 6.84], [-6.25, -2.95, 8.68], [-8.34, -1.4, 8.7], [-4.17, -4.49, 8.71], [-8.34, -5.9, 10.93], [-6.25, -4.44, 10.92], [-6.25, -1.46, 10.91], [-6.25, -2.95, 12.98], [-8.34, -1.47, 12.98], [-8.34, -4.42, 12.98], [-8.34, -5.89, 15.07], [-6.25, -4.42, 15.07], [-6.25, -1.47, 15.07], [-6.25, -2.95, 17.15], [-8.34, -1.47, 17.15], [-8.34, -4.42, 17.15], [-8.38, -5.9, 19.23], [-6.26, -4.34, 19.35], [-6.18, -1.48, 19.3], [-6.15, -2.99, 21.32], [-8.47, -1.43, 21.38], [-8.33, -4.2, 21.16], [-8.41, -5.65, 23.23], [-6.25, -5.15, 22.48], [-4.9, -1.53, 24.18], [-8.35, -0.0, 6.8], [-6.25, 1.39, 6.87], [-10.42, -7.29, 6.84], [-6.25, 2.95, 8.68], [-8.34, 4.49, 8.7], [-4.17, 1.4, 8.71], [-8.34, -0.0, 10.93], [-6.25, 1.46, 10.92], [-10.42, -7.36, 10.91], [-6.25, 2.95, 12.98], [-8.34, 4.42, 12.98], [-8.34, 1.47, 12.98], [-8.34, 0.0, 15.07], [-6.25, 1.47, 15.07], [-6.25, 4.42, 15.07], [-6.25, 2.95, 17.15], [-8.34, 4.42, 17.15], [-8.34, 1.47, 17.15], [-8.37, -0.05, 19.24], [-6.26, 1.5, 19.35], [-6.19, 4.36, 19.29], [-6.26, 2.76, 21.3], [-8.27, 4.25, 21.14], [-8.35, 1.5, 21.29], [-8.24, 0.15, 23.46], [-6.08, 0.5, 22.59], [-7.49, 2.42, 24.07], [-4.19, -5.9, 6.8], [-2.08, -4.51, 6.87], [-2.08, -1.4, 6.84], [-2.09, -2.95, 8.68], [-4.17, -1.4, 8.7], [-8.34, 1.4, 8.71], [-4.17, -5.9, 10.93], [-2.08, -4.44, 10.92], [-2.08, -1.46, 10.91], [-2.08, -2.95, 12.98], [-4.17, -1.47, 12.98], [-4.17, -4.42, 12.98], [-4.17, -5.89, 15.07], [-2.08, -4.42, 15.07], [-2.08, -1.47, 15.07], [-2.08, -2.95, 17.15], [-4.17, -1.47, 17.15], [-4.17, -4.42, 17.15], [-4.15, -5.88, 19.25], [-2.06, -4.49, 19.2], [-2.09, -1.5, 19.32], [-2.13, -2.92, 21.26], [-4.08, -1.3, 21.32], [-4.14, -4.22, 21.08], [-4.62, -6.28, 23.88], [-2.35, -5.21, 24.24], [-2.03, -1.32, 23.07], [-4.19, -0.0, 6.8], [-2.08, 1.39, 6.87], [-6.25, -7.29, 6.84], [-6.25, -8.84, 8.68], [-8.34, -7.3, 8.7], [-4.17, -10.39, 8.71], [-4.17, -0.0, 10.93], [-2.08, 1.46, 10.92], [-6.25, -7.36, 10.91], [-6.25, -8.84, 12.98], [-8.34, -7.37, 12.98], [-4.17, 1.47, 12.98], [-4.17, 0.0, 15.07], [-2.08, 1.47, 15.07], [-6.25, -7.37, 15.07], [-6.25, -8.84, 17.15], [-8.34, -7.37, 17.15], [-4.17, 1.47, 17.15], [-4.17, -0.01, 19.19], [-6.13, -10.18, 19.3], [-6.34, -7.36, 19.33], [-6.21, -8.75, 21.26], [-8.29, -7.22, 21.44], [-4.05, 1.67, 21.09], [-3.82, 0.25, 23.24], [-5.31, -10.62, 24.32], [-6.77, -7.48, 24.18], [-0.02, -0.0, 6.8], [-10.42, -4.51, 6.87], [-10.42, -1.4, 6.84], [-10.42, -2.95, 8.68], [-4.17, -7.3, 8.7], [-8.34, -4.49, 8.71], [-0.0, -0.0, 10.93], [-10.42, -4.44, 10.92], [-10.42, -1.46, 10.91], [-10.42, -2.95, 12.98], [-4.17, -7.37, 12.98], [-4.17, -10.31, 12.98], [0.0, 0.0, 15.07], [-10.42, -4.42, 15.07], [-10.42, -1.47, 15.07], [-10.42, -2.95, 17.15], [-4.17, -7.37, 17.15], [-4.17, -10.31, 17.15], [-12.5, -5.89, 19.25], [-10.52, -4.32, 19.39], [-10.38, -1.51, 19.31], [-10.34, -2.95, 21.35], [-4.18, -7.44, 21.26], [-4.77, -10.78, 21.59], [-8.19, 5.43, 23.24], [-10.5, -5.37, 22.16], [-9.08, -3.21, 23.95], [-8.02, -0.35, 36.22], [-4.89, -1.34, 36.4], [-4.89, -1.34, 33.07], [-8.02, -0.36, 33.04], [-8.0, -0.36, 29.81], [-4.9, -1.38, 29.83], [-4.86, -1.46, 26.48], [-7.94, -0.38, 26.59], [-10.1, -6.25, 36.22], [-6.98, -7.23, 36.4], [-6.98, -7.24, 33.07], [-10.11, -6.25, 33.04], [-10.11, -6.24, 29.75], [-6.99, -7.26, 29.81], [-7.06, -7.34, 26.52], [-10.15, -6.21, 26.44], [-3.85, -8.21, 36.22], [-9.06, -3.3, 36.4], [-9.06, -3.31, 33.07], [-3.86, -8.22, 33.04], [-3.82, -8.19, 29.77], [-9.04, -3.31, 29.75], [-9.09, -3.27, 26.24], [-3.82, -8.09, 26.53], [-5.94, -4.28, 36.22], [-2.81, -5.27, 36.4], [-2.81, -5.27, 33.07], [-5.94, -4.29, 33.04], [-5.94, -4.32, 29.74], [-2.8, -5.24, 29.85], [-2.66, -5.16, 26.59], [-5.9, -4.44, 26.3], [-1.77, -2.32, 36.22], [-6.98, 2.59, 36.4], [-6.98, 2.59, 33.07], [-1.77, -2.32, 33.04], [-1.74, -2.29, 29.81], [-6.98, 2.6, 29.8], [-7.04, 2.64, 26.35], [-1.73, -2.21, 26.63], [-3.85, 1.61, 36.22], [-4.89, -11.16, 36.4], [-4.89, -11.17, 33.07], [-3.86, 1.61, 33.04], [-3.89, 1.58, 29.78], [-4.9, -11.11, 29.84], [-4.98, -11.03, 26.56], [-3.99, 1.54, 26.53]], "relaxed_positions_A": [[-8.35, -5.9, 6.8], [-6.25, -4.51, 6.87], [-6.25, -1.4, 6.84], [-6.25, -2.95, 8.68], [-8.34, -1.4, 8.7], [-4.17, -4.49, 8.71], [-8.34, -5.9, 10.93], [-6.25, -4.44, 10.92], [-6.25, -1.46, 10.91], [-6.25, -2.95, 12.98], [-8.34, -1.47, 12.98], [-8.34, -4.42, 12.98], [-8.34, -5.89, 15.07], [-6.25, -4.42, 15.07], [-6.25, -1.47, 15.07], [-6.25, -2.95, 17.15], [-8.34, -1.47, 17.15], [-8.34, -4.42, 17.15], [-8.38, -5.91, 19.28], [-6.21, -4.31, 19.31], [-6.21, -1.52, 19.3], [-6.14, -3.02, 21.33], [-8.47, -1.43, 21.35], [-8.33, -4.13, 21.05], [-8.38, -5.67, 23.13], [-6.3, -5.4, 22.09], [-4.86, -1.47, 24.06], [-8.35, -0.0, 6.8], [-6.25, 1.39, 6.87], [-10.42, -7.29, 6.84], [-6.25, 2.95, 8.68], [-8.34, 4.49, 8.7], [-4.17, 1.4, 8.71], [-8.34, -0.0, 10.93], [-6.25, 1.46, 10.92], [-10.42, -7.36, 10.91], [-6.25, 2.95, 12.98], [-8.34, 4.42, 12.98], [-8.34, 1.47, 12.98], [-8.34, 0.0, 15.07], [-6.25, 1.47, 15.07], [-6.25, 4.42, 15.07], [-6.25, 2.95, 17.15], [-8.34, 4.42, 17.15], [-8.34, 1.47, 17.15], [-8.37, -0.05, 19.26], [-6.27, 1.51, 19.31], [-6.18, 4.37, 19.25], [-6.25, 2.76, 21.29], [-8.31, 4.23, 21.08], [-8.34, 1.52, 21.19], [-8.24, 0.19, 23.34], [-6.08, 0.51, 22.45], [-7.46, 2.45, 23.93], [-4.19, -5.9, 6.8], [-2.08, -4.51, 6.87], [-2.08, -1.4, 6.84], [-2.09, -2.95, 8.68], [-4.17, -1.4, 8.7], [-8.34, 1.4, 8.71], [-4.17, -5.9, 10.93], [-2.08, -4.44, 10.92], [-2.08, -1.46, 10.91], [-2.08, -2.95, 12.98], [-4.17, -1.47, 12.98], [-4.17, -4.42, 12.98], [-4.17, -5.89, 15.07], [-2.08, -4.42, 15.07], [-2.08, -1.47, 15.07], [-2.08, -2.95, 17.15], [-4.17, -1.47, 17.15], [-4.17, -4.42, 17.15], [-4.16, -5.88, 19.28], [-2.08, -4.47, 19.19], [-2.09, -1.51, 19.29], [-2.15, -2.91, 21.27], [-4.1, -1.42, 21.22], [-4.12, -4.29, 21.15], [-4.61, -6.22, 23.69], [-2.37, -5.18, 24.1], [-2.0, -1.18, 22.92], [-4.19, -0.0, 6.8], [-2.08, 1.39, 6.87], [-6.25, -7.29, 6.84], [-6.25, -8.84, 8.68], [-8.34, -7.3, 8.7], [-4.17, -10.39, 8.71], [-4.17, -0.0, 10.93], [-2.08, 1.46, 10.92], [-6.25, -7.36, 10.91], [-6.25, -8.84, 12.98], [-8.34, -7.37, 12.98], [-4.17, 1.47, 12.98], [-4.17, 0.0, 15.07], [-2.08, 1.47, 15.07], [-6.25, -7.37, 15.07], [-6.25, -8.84, 17.15], [-8.34, -7.37, 17.15], [-4.17, 1.47, 17.15], [-4.19, -0.03, 19.23], [-6.12, -10.17, 19.29], [-6.35, -7.4, 19.3], [-6.21, -8.77, 21.26], [-8.31, -7.3, 21.38], [-4.08, 1.71, 20.97], [-3.78, 0.36, 23.26], [-5.33, -10.64, 24.18], [-6.77, -7.47, 24.03], [-0.02, -0.0, 6.8], [-10.42, -4.51, 6.87], [-10.42, -1.4, 6.84], [-10.42, -2.95, 8.68], [-4.17, -7.3, 8.7], [-8.34, -4.49, 8.71], [-0.0, -0.0, 10.93], [-10.42, -4.44, 10.92], [-10.42, -1.46, 10.91], [-10.42, -2.95, 12.98], [-4.17, -7.37, 12.98], [-4.17, -10.31, 12.98], [0.0, 0.0, 15.07], [-10.42, -4.42, 15.07], [-10.42, -1.47, 15.07], [-10.42, -2.95, 17.15], [-4.17, -7.37, 17.15], [-4.17, -10.31, 17.15], [-12.47, -5.88, 19.28], [-10.5, -4.3, 19.32], [-10.38, -1.53, 19.29], [-10.35, -2.99, 21.35], [-4.17, -7.52, 21.12], [-4.6, -10.67, 21.5], [-8.13, 5.44, 23.16], [-10.41, -5.51, 21.9], [-9.08, -3.23, 23.82], [-8.02, -0.34, 36.1], [-4.89, -1.33, 36.28], [-4.89, -1.33, 32.95], [-8.02, -0.35, 32.92], [-8.0, -0.35, 29.68], [-4.9, -1.38, 29.69], [-4.88, -1.45, 26.37], [-7.93, -0.37, 26.44], [-10.1, -6.24, 36.1], [-6.97, -7.22, 36.28], [-6.97, -7.23, 32.95], [-10.1, -6.24, 32.92], [-10.11, -6.23, 29.61], [-6.99, -7.25, 29.66], [-7.05, -7.32, 26.38], [-10.15, -6.21, 26.23], [-3.85, -8.2, 36.1], [-9.06, -3.29, 36.28], [-9.06, -3.3, 32.95], [-3.85, -8.21, 32.92], [-3.83, -8.18, 29.64], [-9.04, -3.3, 29.58], [-9.08, -3.27, 26.13], [-3.82, -8.09, 26.31], [-5.93, -4.27, 36.1], [-2.81, -5.26, 36.28], [-2.8, -5.26, 32.95], [-5.93, -4.28, 32.92], [-5.94, -4.31, 29.62], [-2.8, -5.24, 29.7], [-2.66, -5.16, 26.44], [-5.91, -4.42, 26.02], [-1.76, -2.31, 36.1], [-6.97, 2.6, 36.28], [-6.97, 2.59, 32.95], [-1.77, -2.31, 32.92], [-1.74, -2.29, 29.67], [-6.97, 2.61, 29.65], [-7.04, 2.63, 26.25], [-1.73, -2.2, 26.42], [-3.85, 1.62, 36.1], [-4.89, -11.15, 36.28], [-4.89, -11.16, 32.95], [-3.85, 1.61, 32.92], [-3.89, 1.59, 29.66], [-4.89, -11.11, 29.71], [-4.97, -11.02, 26.45], [-3.98, 1.54, 26.34]], "largest_force_eV_per_A": 0.044}, "notes_on_the_results": {"warnings": ["LaSb has few states at its Fermi level, which its faces, strain or doping can therefore move, and it's calculated without spin–orbit coupling.", "The joined cell has rearranged, moving an atom of F in PbF₂ by 2.4 Å, and another search could end elsewhere.", "The crystals have begun to react or mix, and the values include that. These atoms have lost at least half of their shortest bonds to their own crystal, and are bonded to the other: 1 F of PbF₂ (from Pb to La).", "The comparison with measurements had no search of the whole zone, and took every spin–orbit shift from r²SCAN, so it doesn't test how the edges of PbF₂ are found here."]}, "run_times": ["structure search with the learned potential PET-MAD and D3 (183 atoms): 777 s on 16 vCPUs (AMD EPYC).", "r²SCAN+rVV10 potentials and edges of a bulk crystal in our DFT code (3 atoms): 5 s on 16 vCPUs (AMD EPYC).", "HSE06 band edges of a bulk crystal in our DFT code (3 atoms): 6 s on 16 vCPUs (AMD EPYC).", "r²SCAN+rVV10 relaxation of a slab in our DFT code, 3 runs (48 to 183 atoms): 81 to 1,349 s each on 16 vCPUs (AMD EPYC, Intel Xeon).", "r²SCAN+rVV10 single point of a slab in our DFT code, 2 runs (135 to 183 atoms): 409 to 445 s each on 60 vCPUs (AMD EPYC, Intel Xeon).", "r²SCAN+rVV10 single point of a slab in our DFT code (48 atoms): 185 s on 16 vCPUs (Intel Xeon).", "HSE06 band edges of PbF₂, at listed points and over the zone, in our DFT code (3 atoms): 8 s on 16 vCPUs (AMD EPYC).", "HSE06 band edges of PbF₂ over the zone, without and with spin–orbit coupling, each started from r²SCAN, in our DFT code (3 atoms): 28 s on 16 vCPUs (Intel Xeon)."]}